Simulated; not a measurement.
{"material": "Pnma GaO₂H(100) on P-4m2 CdZnTe₂(001) [zincblende (100)]", "family": "junctions of semiconductors and insulators", "design": {"substrate": "CdZnTe2", "film": "GaO2H", "fit": 1}, "method": "One abrupt interface between two stoichiometric slabs in vacuum, at 0 K, with the film strained to the substrate. Indices are on the axes of each space group's standard setting. Each crystal was relaxed beforehand in r²SCAN+rVV10 in VASP. The learned potential PET-MAD ranked its faces and endings, and with D3 chose the arrangement, and but for magnetic metals and some other magnets set the film's thinning and inner displacements and each slab's far face, which DFT holds as they are. r²SCAN+rVV10 in our DFT code (PAW, 480 eV, dipole correction) relaxed up to 6 Å on each side of the interface, and the same atoms of each slab alone, for up to three pairs of endings. The values are those of the pair with the highest work of separation less the cost of its two cuts, which is the potential's less what the bare slabs gain in DFT. Band edges are those of the unstrained bulk crystals in HSE06, plus any spin–orbit shift from r²SCAN in VASP, lined up by the atoms' potentials in each slab's middle, and followed to the interface along any field there.", "check_against_measurements": {"summary": "The valence offsets were compared with published measurements on 103 pairs, whatever face was measured, and the conduction offsets on 40, many of them derived from measured gaps. They were 0.91 and 0.93 eV off (root mean square). Half of the valence offsets were within 0.38 eV, but 19 missed by over 1 eV, and the worst by 3.9 eV. Sorted afterwards, those with a face that is said to be made neutral by a partly filled plane, or with a warning of a field, did no better than predicting no change, and those with a gap of over 6 eV were about 1.2 eV off. The work and the dipole are unchecked. About a fifth of the library was added after this comparison: most of its magnets, ordered alloys and semimetals, every crystal of over 24 atoms, and those with Pr, Nd or a noble gas.", "properties": {"valence offset": {"bar": "missed, with a mean error in a change of 0.92 eV, against a bar of 0.35 and 1.76 for predicting no change", "least_change_taken_as_resolved": "0.95 eV"}, "conduction offset": {"bar": "missed, with a mean error in a change of 0.70 eV, against a bar of 0.35 and 1.42 for predicting no change", "least_change_taken_as_resolved": "0.95 eV"}}}, "warnings": ["Under this face, CdZnTe₂'s ordered cell has planes with unlike shares of Cd and Zn, where a random alloy's are alike. So its bare levels and the values belong to this ordering and ending, and needn't be the alloy's.", "CdZnTe₂ is a small ordered cell, which stands for a crystal whose mixed atoms are usually disordered. Its gap and band edges may differ from a random one's by a few tenths of an eV.", "Nothing tests how far the two crystals would react in time, or whether this interface could be grown. Other faces, endings or oxygen contents can give very different values."], "caution": "Some of these results are doubtful; see the notes after them.", "substrate": {"formula": "CdZnTe2", "space_group": "P-4m2", "lattice_lengths_A": [4.431, 4.431, 6.381], "face": "(001)", "cells_in_the_ending": 2, "outer_planes_before_relaxing": "Zn, Te₂ at 1.5 Å", "on_the_relaxed_bare_face": "each element's outermost atom lies at a depth of 0.0 Å for Zn, 0.0 Å for Te and 1.8 Å for Cd", "hse06_gap_eV": 1.53, "r2scan_rvv10_gap_without_spin_orbit_coupling_eV": 1.36, "spin_orbit_coupling_included": true, "bare_ionisation_energy_eV": 5.2, "bare_electron_affinity_eV": 3.67}, "film": {"formula": "GaO2H", "space_group": "Pnma", "lattice_lengths_A": [9.763, 2.968, 4.479], "face": "(100)", "cells_in_the_ending": 1, "outer_planes_before_relaxing": "O, H at 0.3 Å, Ga at 0.8 Å, O at 1.3 Å", "on_the_relaxed_bare_face": "each element's outermost atom lies at a depth of 0.0 Å for O, 0.2 Å for H and 1.0 Å for Ga", "note": "The lattice lengths are the unstrained crystal's, and the bare levels the strained film's.", "hse06_gap_eV": 5.52, "r2scan_rvv10_gap_without_spin_orbit_coupling_eV": 4.35, "spin_orbit_coupling_included": true, "bare_ionisation_energy_eV": 8.73, "bare_electron_affinity_eV": 3.21}, "fit": "6 cells of GaO₂H(100) on 4 of CdZnTe₂(001), with [010] along [010], in 78.5 Å² and 256 atoms; the film is strained by −0.5% and −1.1% in the plane and +0.8% along its normal", "values": {"valence_offset_eV": -4.14, "conduction_offset_eV": -0.14, "work_of_separation_J_per_m2": 0.46, "shortest_distance_across_A": 2.13, "interface_dipole_eV": -0.61, "alignment": "between types I and II, as the two conduction edges are nearly level"}, "standard_errors": {}, "definitions": {"valence_offset_eV": "The film's valence edge less the substrate's.", "conduction_offset_eV": "The film's conduction edge less the substrate's.", "work_of_separation_J_per_m2": "The energy to part the interface into two relaxed slabs, with the film still strained.", "shortest_distance_across_A": "The shortest distance between an atom of the substrate and one of the film.", "interface_dipole_eV": "How far joining raises the film's levels against the substrate's, from where a common vacuum level puts them."}, "search": ["the learned potential PET-MAD, with D3's dispersion, relaxed 32 placings, and has a work of separation of 0.48 J/m² for this one", "CdZnTe₂(001) is made neutral by a partly filled outer plane, and ends, before relaxing and in 2 cells of its face, in Zn, Te₂ at 1.5 Å", "GaO₂H ends, before relaxing and in one cell of its face, in O, H at 0.3 Å, Ga at 0.8 Å, O at 1.3 Å", "CdZnTe₂'s indices are on its ordered cell's axes, and its (001) is the (100) face of its parent zincblende"], "other_endings": [], "bonding": "shortest distance across 2.13 Å (O–Zn, the film's atom first); contacts within 1.17 times their covalent radii and 0.7 Å of both atoms' shortest: O–Zn 2.5 per nm² at 2.13–2.16 Å", "structure": {"cell_A": [[0.0, 8.861, 0.0], [-8.861, 0.0, 0.0], [0.0, 0.0, 57.6]], "symbols": "Zn Te Te Cd Cd Te Te Zn Zn Te Te Cd Cd Te Te Zn Zn Te Te Cd Cd Te Te Zn Zn Te Te Cd Cd Te Te Zn Zn Te Te Cd Cd Te Te Zn Zn Te Te Cd Cd Te Te Zn Zn Te Te Cd Cd Te Te Zn Zn Te Te Cd Cd Te Te Zn O H Ga O O Ga H O O H Ga O O Ga H O O H Ga O O Ga H O O H Ga O O Ga H O O H Ga O O Ga H O O H Ga O O Ga H O O H Ga O O Ga H O O H Ga O O Ga H O O H Ga O O Ga H O O H Ga O O Ga H O O H Ga O O Ga H O O H Ga O O Ga H O O H Ga O O Ga H O O H Ga O O Ga H O O H Ga O O Ga H O O H Ga O O Ga H O O H Ga O O Ga H O O H Ga O O Ga H O O H Ga O O Ga H O O H Ga O O Ga H O O H Ga O O Ga H O O H Ga O O Ga H O O H Ga O O Ga H O O H Ga O O Ga H O", "substrate_atoms": 64, "positions_from_the_learned_potential_A": [[-6.64, 2.22, 6.86], [-6.64, 4.67, 6.86], [-2.21, 4.21, 6.86], [-8.85, 8.86, 8.64], [-8.85, 4.43, 8.64], [-0.01, 6.64, 10.38], [-8.85, 2.21, 10.38], [-6.65, 2.22, 11.83], [-6.65, 6.65, 11.83], [-6.65, 4.43, 13.3], [-2.22, 4.43, 13.3], [0.0, 0.0, 15.02], [0.0, 4.43, 15.02], [0.0, 6.65, 16.75], [0.0, 2.22, 16.75], [-6.65, 2.22, 18.21], [-6.65, 6.65, 18.21], [-6.65, 4.43, 19.68], [-2.22, 4.43, 19.68], [0.0, 0.0, 21.4], [0.0, 4.43, 21.4], [0.0, 6.65, 23.13], [0.0, 2.22, 23.13], [-6.65, 2.22, 24.59], [-6.65, 6.65, 24.59], [-6.64, 4.43, 26.04], [-2.2, 4.43, 26.04], [-0.02, 8.81, 27.76], [-8.85, 4.4, 27.81], [-0.24, 6.63, 29.52], [-8.65, 2.14, 29.47], [-6.66, 6.47, 30.05], [-2.21, 6.65, 6.86], [-2.21, 0.24, 6.86], [-6.64, 8.64, 6.86], [-4.42, 4.43, 8.64], [-4.42, 8.86, 8.64], [-4.44, 2.21, 10.38], [-4.42, 6.64, 10.38], [-2.22, 6.65, 11.83], [-2.22, 2.22, 11.83], [-2.22, 0.0, 13.3], [-6.65, 0.0, 13.3], [-4.43, 4.43, 15.02], [-4.43, 0.0, 15.02], [-4.43, 2.22, 16.75], [-4.43, 6.65, 16.75], [-2.22, 6.65, 18.21], [-2.22, 2.22, 18.21], [-2.22, 0.0, 19.68], [-6.65, 0.0, 19.68], [-4.43, 4.43, 21.4], [-4.43, 0.0, 21.4], [-4.43, 2.22, 23.13], [-4.43, 6.65, 23.13], [-2.22, 6.65, 24.59], [-2.22, 2.22, 24.59], [-2.23, 8.86, 26.02], [-6.65, 8.85, 26.02], [-4.41, 4.45, 27.8], [-4.45, 0.0, 27.79], [-4.67, 2.21, 29.49], [-4.22, 6.68, 29.51], [-2.22, 2.31, 30.02], [-8.03, 1.29, 50.74], [-0.13, 1.29, 50.56], [-2.77, 8.68, 49.75], [-1.57, 1.29, 49.36], [-8.26, 8.68, 48.18], [-0.54, 1.3, 47.73], [-2.6, 8.68, 47.2], [-1.65, 8.68, 46.86], [-8.74, 1.29, 45.76], [-7.8, 1.29, 45.4], [-0.99, 8.68, 44.91], [-2.13, 1.29, 44.4], [-8.77, 8.68, 43.3], [-7.64, 1.29, 42.79], [-1.16, 8.68, 42.31], [-2.1, 8.68, 41.94], [-8.31, 1.29, 40.85], [-0.39, 1.29, 40.48], [-2.76, 8.67, 39.99], [-1.62, 1.29, 39.48], [-8.27, 8.67, 38.38], [-0.54, 1.29, 37.87], [-2.59, 8.67, 37.38], [-1.65, 8.67, 37.02], [-8.74, 1.29, 35.91], [-7.8, 1.29, 35.56], [-0.99, 8.67, 35.06], [-2.13, 1.29, 34.59], [-8.82, 8.69, 33.41], [-7.62, 1.29, 33.0], [-1.4, 8.7, 32.18], [-2.36, 8.7, 32.0], [-3.6, 1.29, 50.74], [-4.56, 1.29, 50.56], [-7.2, 8.68, 49.75], [-6.0, 1.29, 49.36], [-3.83, 8.68, 48.18], [-4.98, 1.3, 47.73], [-7.03, 8.68, 47.2], [-6.08, 8.68, 46.86], [-4.31, 1.29, 45.76], [-3.37, 1.29, 45.4], [-5.42, 8.68, 44.91], [-6.56, 1.29, 44.4], [-4.34, 8.68, 43.3], [-3.21, 1.29, 42.79], [-5.59, 8.68, 42.31], [-6.53, 8.68, 41.94], [-3.88, 1.29, 40.85], [-4.82, 1.29, 40.48], [-7.19, 8.67, 39.99], [-6.05, 1.29, 39.48], [-3.84, 8.67, 38.38], [-4.97, 1.29, 37.87], [-7.02, 8.67, 37.38], [-6.08, 8.67, 37.02], [-4.31, 1.29, 35.9], [-3.37, 1.29, 35.58], [-5.42, 8.67, 35.06], [-6.55, 1.29, 34.57], [-4.4, 8.66, 33.41], [-3.21, 1.26, 33.05], [-5.82, 8.66, 32.21], [-6.78, 8.65, 32.0], [-8.03, 7.2, 50.74], [-0.13, 7.2, 50.56], [-2.77, 5.72, 49.75], [-1.57, 7.2, 49.36], [-8.26, 5.73, 48.18], [-0.54, 7.2, 47.73], [-2.6, 5.72, 47.2], [-1.65, 5.72, 46.86], [-8.74, 7.2, 45.76], [-7.8, 7.2, 45.4], [-0.99, 5.72, 44.91], [-2.13, 7.2, 44.4], [-8.77, 5.72, 43.3], [-7.64, 7.2, 42.79], [-1.16, 5.72, 42.31], [-2.1, 5.72, 41.94], [-8.31, 7.2, 40.85], [-0.39, 7.19, 40.48], [-2.76, 5.72, 39.99], [-1.62, 7.2, 39.48], [-8.27, 5.72, 38.38], [-0.54, 7.2, 37.87], [-2.59, 5.72, 37.38], [-1.65, 5.72, 37.02], [-8.75, 7.19, 35.9], [-7.8, 7.2, 35.57], [-0.99, 5.72, 35.06], [-2.12, 7.19, 34.56], [-8.78, 5.71, 33.41], [-7.64, 7.22, 33.05], [-1.37, 5.68, 32.22], [-2.34, 5.67, 32.07], [-3.6, 7.2, 50.74], [-4.56, 7.2, 50.56], [-7.2, 5.72, 49.75], [-6.0, 7.2, 49.36], [-3.83, 5.73, 48.18], [-4.98, 7.2, 47.73], [-7.03, 5.72, 47.2], [-6.08, 5.72, 46.86], [-4.31, 7.2, 45.76], [-3.37, 7.2, 45.4], [-5.42, 5.72, 44.91], [-6.56, 7.2, 44.4], [-4.34, 5.72, 43.3], [-3.21, 7.2, 42.79], [-5.59, 5.72, 42.31], [-6.53, 5.72, 41.94], [-3.88, 7.2, 40.85], [-4.82, 7.19, 40.48], [-7.19, 5.72, 39.99], [-6.05, 7.2, 39.48], [-3.84, 5.72, 38.38], [-4.97, 7.2, 37.87], [-7.02, 5.72, 37.38], [-6.08, 5.72, 37.02], [-4.31, 7.2, 35.9], [-3.37, 7.2, 35.56], [-5.41, 5.73, 35.08], [-6.56, 7.2, 34.59], [-4.41, 5.72, 33.41], [-3.19, 7.19, 32.99], [-5.73, 5.73, 32.39], [-6.67, 5.74, 32.04], [-8.03, 4.25, 50.74], [-0.13, 4.25, 50.56], [-2.77, 2.77, 49.75], [-1.57, 4.25, 49.36], [-8.26, 2.77, 48.18], [-0.54, 4.25, 47.73], [-2.6, 2.77, 47.2], [-1.65, 2.77, 46.86], [-8.74, 4.25, 45.76], [-7.8, 4.25, 45.4], [-0.99, 2.77, 44.91], [-2.13, 4.25, 44.4], [-8.77, 2.77, 43.3], [-7.64, 4.25, 42.79], [-1.16, 2.77, 42.31], [-2.1, 2.77, 41.94], [-8.31, 4.24, 40.85], [-0.39, 4.24, 40.48], [-2.76, 2.77, 39.99], [-1.62, 4.24, 39.48], [-8.27, 2.77, 38.38], [-0.54, 4.24, 37.87], [-2.59, 2.76, 37.38], [-1.65, 2.77, 37.02], [-8.74, 4.24, 35.91], [-7.79, 4.25, 35.59], [-0.98, 2.76, 35.09], [-2.11, 4.24, 34.6], [-8.84, 2.77, 33.42], [-7.62, 4.23, 33.06], [-1.29, 2.76, 32.42], [-2.23, 2.76, 32.07], [-3.6, 4.25, 50.74], [-4.56, 4.25, 50.56], [-7.2, 2.77, 49.75], [-6.0, 4.25, 49.36], [-3.83, 2.77, 48.18], [-4.98, 4.25, 47.73], [-7.03, 2.77, 47.2], [-6.08, 2.77, 46.86], [-4.31, 4.25, 45.76], [-3.37, 4.25, 45.4], [-5.42, 2.77, 44.91], [-6.56, 4.25, 44.4], [-4.34, 2.77, 43.3], [-3.21, 4.25, 42.79], [-5.59, 2.77, 42.31], [-6.53, 2.77, 41.94], [-3.88, 4.24, 40.85], [-4.82, 4.24, 40.48], [-7.19, 2.77, 39.99], [-6.05, 4.24, 39.48], [-3.84, 2.77, 38.38], [-4.97, 4.24, 37.87], [-7.02, 2.76, 37.38], [-6.08, 2.77, 37.02], [-4.31, 4.24, 35.91], [-3.36, 4.24, 35.59], [-5.42, 2.76, 35.06], [-6.54, 4.25, 34.6], [-4.35, 2.77, 33.41], [-3.19, 4.25, 33.06], [-5.8, 2.79, 32.24], [-6.76, 2.8, 32.09]], "relaxed_positions_A": [[-6.64, 2.22, 6.86], [-6.64, 4.67, 6.86], [-2.21, 4.21, 6.86], [-8.85, 8.86, 8.64], [-8.85, 4.43, 8.64], [-0.01, 6.64, 10.38], [-8.85, 2.21, 10.38], [-6.65, 2.22, 11.83], [-6.65, 6.65, 11.83], [-6.65, 4.43, 13.3], [-2.22, 4.43, 13.3], [0.0, 0.0, 15.02], [0.0, 4.43, 15.02], [0.0, 6.65, 16.75], [0.0, 2.22, 16.75], [-6.65, 2.22, 18.21], [-6.65, 6.65, 18.21], [-6.65, 4.43, 19.68], [-2.22, 4.43, 19.68], [0.0, 0.0, 21.4], [0.0, 4.43, 21.4], [0.0, 6.65, 23.13], [0.0, 2.22, 23.13], [-6.65, 2.22, 24.59], [-6.65, 6.65, 24.59], [-6.64, 4.44, 26.07], [-2.21, 4.42, 26.07], [-0.01, 8.82, 27.76], [-8.85, 4.4, 27.81], [-0.24, 6.64, 29.55], [-8.63, 2.14, 29.52], [-6.65, 6.53, 30.02], [-2.21, 6.65, 6.86], [-2.21, 0.24, 6.86], [-6.64, 8.64, 6.86], [-4.42, 4.43, 8.64], [-4.42, 8.86, 8.64], [-4.44, 2.21, 10.38], [-4.42, 6.64, 10.38], [-2.22, 6.65, 11.83], [-2.22, 2.22, 11.83], [-2.22, 0.0, 13.3], [-6.65, 0.0, 13.3], [-4.43, 4.43, 15.02], [-4.43, 0.0, 15.02], [-4.43, 2.22, 16.75], [-4.43, 6.65, 16.75], [-2.22, 6.65, 18.21], [-2.22, 2.22, 18.21], [-2.22, 0.0, 19.68], [-6.65, 0.0, 19.68], [-4.43, 4.43, 21.4], [-4.43, 0.0, 21.4], [-4.43, 2.22, 23.13], [-4.43, 6.65, 23.13], [-2.22, 6.65, 24.59], [-2.22, 2.22, 24.59], [-2.23, 8.86, 26.04], [-6.65, 8.85, 26.04], [-4.42, 4.46, 27.82], [-4.45, 0.01, 27.76], [-4.66, 2.2, 29.53], [-4.21, 6.71, 29.55], [-2.21, 2.27, 29.98], [-8.03, 1.3, 50.72], [-0.13, 1.3, 50.53], [-2.78, 8.68, 49.72], [-1.57, 1.3, 49.34], [-8.27, 8.68, 48.15], [-0.55, 1.3, 47.7], [-2.6, 8.68, 47.18], [-1.65, 8.68, 46.84], [-8.74, 1.3, 45.74], [-7.8, 1.3, 45.37], [-0.99, 8.68, 44.88], [-2.13, 1.3, 44.38], [-8.78, 8.68, 43.27], [-7.64, 1.3, 42.77], [-1.16, 8.68, 42.29], [-2.1, 8.68, 41.91], [-8.31, 1.29, 40.82], [-0.39, 1.29, 40.45], [-2.76, 8.68, 39.96], [-1.62, 1.29, 39.46], [-8.27, 8.68, 38.35], [-0.54, 1.29, 37.85], [-2.59, 8.68, 37.36], [-1.65, 8.68, 36.99], [-8.74, 1.29, 35.89], [-7.8, 1.3, 35.55], [-0.99, 8.68, 35.02], [-2.12, 1.3, 34.58], [-8.8, 8.7, 33.4], [-7.61, 1.3, 32.95], [-1.38, 8.71, 32.12], [-2.35, 8.71, 31.99], [-3.6, 1.3, 50.72], [-4.56, 1.3, 50.53], [-7.21, 8.68, 49.72], [-6.0, 1.3, 49.34], [-3.84, 8.68, 48.15], [-4.98, 1.3, 47.7], [-7.03, 8.68, 47.18], [-6.08, 8.68, 46.84], [-4.31, 1.3, 45.74], [-3.37, 1.3, 45.37], [-5.42, 8.68, 44.88], [-6.56, 1.3, 44.38], [-4.35, 8.68, 43.27], [-3.21, 1.3, 42.77], [-5.59, 8.68, 42.29], [-6.53, 8.68, 41.91], [-3.88, 1.29, 40.82], [-4.82, 1.29, 40.45], [-7.19, 8.68, 39.96], [-6.05, 1.29, 39.46], [-3.84, 8.68, 38.35], [-4.97, 1.29, 37.85], [-7.03, 8.68, 37.36], [-6.09, 8.68, 36.99], [-4.31, 1.29, 35.89], [-3.36, 1.29, 35.56], [-5.42, 8.68, 35.02], [-6.55, 1.3, 34.55], [-4.38, 8.67, 33.4], [-3.19, 1.28, 33.02], [-5.8, 8.67, 32.15], [-6.76, 8.66, 31.99], [-8.03, 7.21, 50.72], [-0.13, 7.21, 50.53], [-2.78, 5.73, 49.72], [-1.57, 7.21, 49.34], [-8.27, 5.73, 48.15], [-0.55, 7.21, 47.7], [-2.6, 5.73, 47.18], [-1.65, 5.73, 46.84], [-8.74, 7.21, 45.74], [-7.8, 7.21, 45.37], [-0.99, 5.73, 44.88], [-2.13, 7.21, 44.38], [-8.78, 5.73, 43.27], [-7.64, 7.21, 42.77], [-1.16, 5.73, 42.29], [-2.1, 5.73, 41.91], [-8.31, 7.2, 40.82], [-0.39, 7.2, 40.45], [-2.76, 5.72, 39.96], [-1.62, 7.2, 39.46], [-8.27, 5.72, 38.35], [-0.54, 7.2, 37.85], [-2.59, 5.72, 37.36], [-1.65, 5.72, 36.99], [-8.75, 7.2, 35.89], [-7.8, 7.2, 35.56], [-0.99, 5.73, 35.02], [-2.12, 7.2, 34.54], [-8.77, 5.72, 33.42], [-7.63, 7.23, 33.01], [-1.36, 5.68, 32.16], [-2.33, 5.67, 32.07], [-3.6, 7.21, 50.72], [-4.56, 7.21, 50.53], [-7.21, 5.73, 49.72], [-6.0, 7.21, 49.34], [-3.84, 5.73, 48.15], [-4.98, 7.21, 47.7], [-7.03, 5.73, 47.18], [-6.08, 5.73, 46.84], [-4.31, 7.21, 45.74], [-3.37, 7.21, 45.37], [-5.42, 5.73, 44.88], [-6.56, 7.21, 44.38], [-4.35, 5.73, 43.27], [-3.21, 7.21, 42.77], [-5.59, 5.73, 42.29], [-6.53, 5.73, 41.91], [-3.88, 7.2, 40.82], [-4.82, 7.2, 40.45], [-7.19, 5.72, 39.96], [-6.05, 7.2, 39.46], [-3.84, 5.72, 38.35], [-4.97, 7.2, 37.85], [-7.03, 5.72, 37.36], [-6.09, 5.72, 36.99], [-4.31, 7.2, 35.89], [-3.37, 7.2, 35.53], [-5.41, 5.73, 35.04], [-6.55, 7.2, 34.57], [-4.39, 5.72, 33.41], [-3.19, 7.2, 32.93], [-5.72, 5.74, 32.35], [-6.67, 5.75, 32.03], [-8.03, 4.25, 50.72], [-0.13, 4.25, 50.53], [-2.78, 2.78, 49.72], [-1.57, 4.25, 49.34], [-8.27, 2.78, 48.15], [-0.55, 4.25, 47.7], [-2.6, 2.78, 47.18], [-1.65, 2.78, 46.84], [-8.74, 4.25, 45.74], [-7.8, 4.25, 45.37], [-0.99, 2.78, 44.88], [-2.13, 4.25, 44.38], [-8.78, 2.77, 43.27], [-7.64, 4.25, 42.77], [-1.16, 2.78, 42.29], [-2.1, 2.78, 41.91], [-8.31, 4.25, 40.82], [-0.39, 4.25, 40.45], [-2.76, 2.77, 39.96], [-1.62, 4.25, 39.46], [-8.27, 2.77, 38.35], [-0.54, 4.25, 37.85], [-2.59, 2.77, 37.36], [-1.65, 2.77, 36.99], [-8.74, 4.25, 35.9], [-7.79, 4.25, 35.58], [-0.98, 2.77, 35.05], [-2.12, 4.25, 34.59], [-8.81, 2.78, 33.42], [-7.6, 4.25, 33.03], [-1.28, 2.76, 32.39], [-2.23, 2.76, 32.06], [-3.6, 4.25, 50.72], [-4.56, 4.25, 50.53], [-7.21, 2.78, 49.72], [-6.0, 4.25, 49.34], [-3.84, 2.78, 48.15], [-4.98, 4.25, 47.7], [-7.03, 2.78, 47.18], [-6.08, 2.78, 46.84], [-4.31, 4.25, 45.74], [-3.37, 4.25, 45.37], [-5.42, 2.78, 44.88], [-6.56, 4.25, 44.38], [-4.35, 2.77, 43.27], [-3.21, 4.25, 42.77], [-5.59, 2.78, 42.29], [-6.53, 2.78, 41.91], [-3.88, 4.25, 40.82], [-4.82, 4.25, 40.45], [-7.19, 2.77, 39.96], [-6.05, 4.25, 39.46], [-3.84, 2.77, 38.35], [-4.97, 4.25, 37.85], [-7.03, 2.77, 37.36], [-6.09, 2.77, 36.99], [-4.3, 4.25, 35.9], [-3.35, 4.25, 35.58], [-5.41, 2.77, 35.03], [-6.54, 4.25, 34.58], [-4.34, 2.77, 33.42], [-3.18, 4.25, 33.03], [-5.77, 2.81, 32.19], [-6.74, 2.82, 32.1]], "largest_force_eV_per_A": 0.18}, "notes_on_the_results": {"warnings": ["CdZnTe₂'s bare levels, and so the dipole, are those of its partly filled plane, and may be far from a real surface's. So may the line-up, where the crystals hardly bond.", "Alone, the slab of CdZnTe₂ has rearranged, moving an atom of Zn by 1.4 Å, much as in the joined cell. Its bare levels are that slab's, and the work is measured against it."]}, "run_times": ["structure search with the learned potential PET-MAD and D3 (256 atoms): 1,006 s on 16 vCPUs (Intel Xeon).", "r²SCAN+rVV10 potentials and edges of a bulk crystal in our DFT code, 2 runs (4 to 16 atoms): 5 to 7 s each on 16 vCPUs (AMD EPYC, Intel Xeon).", "HSE06 band edges of a bulk crystal in our DFT code, 2 runs (4 to 16 atoms): 7 to 8 s each on 16 vCPUs (AMD EPYC).", "r²SCAN+rVV10 relaxation of a slab in our DFT code, 3 runs (64 to 256 atoms): 87 to 970 s each on 16 vCPUs (AMD EPYC).", "r²SCAN+rVV10 single point of a slab in our DFT code (256 atoms): 511 s on 60 vCPUs (Intel Xeon).", "r²SCAN+rVV10 single point of a slab in our DFT code, 2 runs (64 to 192 atoms): 92 to 197 s each on 16 vCPUs (AMD EPYC)."]}